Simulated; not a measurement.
{"series": "Pairs of Zr on a site of Y with a defect on a site of Y in bixbyite Y2O3, at the charge +2", "what_changes": "the partner", "about": "These values are gathered from the members' own records, and the series may have further members that aren't given here. A pair of members is compared in the methods that have both. The methods disagree on it if two put it in opposite orders, each by more than any stated margin, and it's otherwise too close to tell if one is within that margin. Signs are counted likewise. A percentage is null where the mean size is within the margin. Agreement between methods doesn't show that they're right.", "quantities": [{"quantity": "the relaxation volume with the Fermi level tied to the conduction band's edge, in Å³", "methods_and_checks": ["Plane-wave PAW DFT, from supercells' stresses, with each method on its own lattice. Against measurements, and as a share of their mean size, HSE06 missed the volumes of 12 dopants in Si, Ge, GaAs and diamond by 20% on average, the pressure shifts of 16 levels in Si, Ge, GaAs and InP by 19%, and the traceless dipoles of 6 defects in Si and diamond by 26%, with every clear sign right. Most of those levels' shifts are largely the band's own. No other host was checked, and so no oxide or nitride."], "members": [{"member": "Al on a site of Y", "HSE06": -8.6, "DD-r²SCAN": -8.9, "r²SCAN": -9.5}, {"member": "Si on a site of Y", "note": "In the search this pair lay above its separated parts at every Fermi level, so it isn't bound, and would last only while they can't move.", "HSE06": -9.1, "DD-r²SCAN": -9.7, "r²SCAN": -10.0}, {"member": "Zr on a site of Y", "note": "In the search this pair lay above its separated parts at every Fermi level, so it isn't bound, and would last only while they can't move.", "HSE06": -4.6, "DD-r²SCAN": -4.6, "r²SCAN": -4.9}], "agreement": {"margin": 0.7, "all methods": {"on_each_member's_sign": {"agree": 3, "disagree": 0}, "on_each_pair's_order": {"agree": 2, "disagree": 0, "too_close_to_tell": 1}}, "DD-r²SCAN against HSE06": {"on_each_member's_sign": {"agree": 3, "disagree": 0}, "on_each_pair's_order": {"agree": 2, "disagree": 0, "too_close_to_tell": 1}, "mean_difference": -0.3, "mean_absolute_difference_as_percent_of_the_mean_size": 4.0, "mean_absolute_difference_in_changes_between_members_as_percent_of_their_mean_size": 13.3}, "r²SCAN against HSE06": {"on_each_member's_sign": {"agree": 3, "disagree": 0}, "on_each_pair's_order": {"agree": 2, "disagree": 0, "too_close_to_tell": 1}, "mean_difference": -0.7, "mean_absolute_difference_as_percent_of_the_mean_size": 9.4, "mean_absolute_difference_in_changes_between_members_as_percent_of_their_mean_size": 13.3}}}]}